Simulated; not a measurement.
{"series": "Single impacts of Ar at 50 eV on bare W(110), aimed at point 1 of an evenly scattered sequence", "what_changes": "the angle from the normal", "about": "These values are gathered from the members' own records, and the series may have further members that aren't given here. A pair of members is compared in the methods that have both. The methods disagree on it if two put it in opposite orders, each by more than any stated margin, and it's otherwise too close to tell if one is within that margin. Signs are counted likewise. A percentage is null where the mean size is within the margin. Agreement between methods doesn't show that they're right.", "quantities": [{"quantity": "the share of its energy that the projectile takes away, in %", "methods_and_checks": ["Each value is from one trajectory of a neutral atom into a slab at rest, by Born–Oppenheimer dynamics in VASP in the functional that is named. In r²SCAN this method passed our check against measured scattering and trapping of noble gases on Pt and W, which doesn't test damage or sputtering. The periodic cells are small, which can change what leaves and the damage. Such cells were tested against much larger ones with Ar, on a learned potential. Where either cell lost an atom off its top, both lost as many in about 70%. The counts of broken bonds differed by 28% of their mean. Bonds are judged by distance."], "members": [{"member": "0°", "note": "In r²SCAN: The Ar is reflected, and keeps 26.26 eV (52.5% of its energy). Nothing else leaves within 373 fs. No bond is left broken or new.", "r²SCAN": 52.5}, {"member": "30°", "note": "In r²SCAN: The Ar is reflected, and keeps 29.90 eV (59.8% of its energy). Nothing else leaves within 369 fs. No bond is left broken or new.", "r²SCAN": 59.8}, {"member": "55°", "note": "In r²SCAN: The Ar is reflected, and keeps 44.95 eV (89.9% of its energy). Nothing else leaves within 168 fs. No bond is left broken or new.", "r²SCAN": 89.9}, {"member": "75°", "note": "In r²SCAN: The Ar is reflected, and keeps 49.14 eV (98.3% of its energy). Nothing else leaves within 225 fs. No bond is left broken or new. Its own record lists a doubt.", "r²SCAN": 98.3}]}, {"quantity": "the projectile's greatest depth beneath the host's highest atom, in Å", "methods_and_checks": ["Each value is from one trajectory of a neutral atom into a slab at rest, by Born–Oppenheimer dynamics in VASP in the functional that is named. In r²SCAN this method passed our check against measured scattering and trapping of noble gases on Pt and W, which doesn't test damage or sputtering."], "members": [{"member": "0°", "r²SCAN": -0.75}, {"member": "30°", "r²SCAN": -1.2}, {"member": "55°", "r²SCAN": -1.47}, {"member": "75°", "note": "Its own record lists a doubt.", "r²SCAN": -1.9}]}, {"quantity": "the greatest kinetic energy of any of the slab's atoms, in eV", "methods_and_checks": ["Each value is from one trajectory of a neutral atom into a slab at rest, by Born–Oppenheimer dynamics in VASP in the functional that is named. In r²SCAN this method passed our check against measured scattering and trapping of noble gases on Pt and W, which doesn't test damage or sputtering."], "members": [{"member": "0°", "r²SCAN": 12.88}, {"member": "30°", "r²SCAN": 18.61}, {"member": "55°", "r²SCAN": 3.98}, {"member": "75°", "note": "Its own record lists a doubt.", "r²SCAN": 0.24}]}, {"quantity": "the potential energy at the step with the greatest force on the projectile, in eV", "methods_and_checks": ["Single points in VASP on structures from one r²SCAN trajectory for each member, counted from the slab at rest and the projectile far away. All the methods share those structures, and what an impact leaves is partly chance, so their agreement doesn't make a jump between members a trend. No such energy has been checked against a measurement."], "members": [{"member": "0°", "r²SCAN": 29.31, "r²SCAN+rVV10": 29.1, "PBEsol": 28.14, "RPBE": 30.17}, {"member": "30°", "r²SCAN": 34.75, "r²SCAN+rVV10": 34.54, "PBEsol": 33.63, "RPBE": 35.53}, {"member": "55°", "r²SCAN": 13.79, "r²SCAN+rVV10": 13.58, "PBEsol": 13.02, "RPBE": 14.44}, {"member": "75°", "note": "Its own record lists a doubt.", "r²SCAN": 3.08, "r²SCAN+rVV10": 2.88, "PBEsol": 2.7, "RPBE": 3.63}], "agreement": {"margin": 0.2, "all methods": {"on_each_member's_sign": {"agree": 4, "disagree": 0}, "on_each_pair's_order": {"agree": 6, "disagree": 0}}, "r²SCAN+rVV10 against r²SCAN": {"on_each_member's_sign": {"agree": 4, "disagree": 0}, "on_each_pair's_order": {"agree": 6, "disagree": 0}, "mean_difference": -0.207, "mean_absolute_difference_as_percent_of_the_mean_size": 1.0, "mean_absolute_difference_in_changes_between_members_as_percent_of_their_mean_size": 0.0}, "PBEsol against r²SCAN": {"on_each_member's_sign": {"agree": 4, "disagree": 0}, "on_each_pair's_order": {"agree": 6, "disagree": 0}, "mean_difference": -0.86, "mean_absolute_difference_as_percent_of_the_mean_size": 4.3, "mean_absolute_difference_in_changes_between_members_as_percent_of_their_mean_size": 2.5}, "RPBE against r²SCAN": {"on_each_member's_sign": {"agree": 4, "disagree": 0}, "on_each_pair's_order": {"agree": 6, "disagree": 0}, "mean_difference": 0.71, "mean_absolute_difference_as_percent_of_the_mean_size": 3.5, "mean_absolute_difference_in_changes_between_members_as_percent_of_their_mean_size": 1.0}}}]}